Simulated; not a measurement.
{"formula": "Sc2Ir5Sn", "space_group": "Pbam", "property": "Bader charges", "method": {"name": "r²SCAN, with Bader's analysis of the density", "program": "our DFT code", "known_error": "In our tests on over 100 crystals, our DFT code's and VASP's mean charges of an element differed by 0.01 e in the median, and by about 0.3 e at most, in perchlorates, where our DFT code's match a calculation with all the electrons."}, "notes": ["Sites are numbered by element in the order of the structure's list, and are given only where an element's atoms differ by 0.05 e or more.", "A Bader charge is not an oxidation state: in a salt it's usually smaller, and in an alloy it also counts how the atoms share the space.", "Our own script averages the atoms' charges, and gives any maximum of the density on a bond between two like atoms of a non-metal or metalloid to those atoms.", "Electrons between the atoms, as in an electride, count as an atom's unless the density has a maximum there.", "The values leave out spin–orbit coupling."], "values": {"mean_charges_e": {"Sc": 1.63, "Ir": -0.77, "Sn": 0.61}, "charges_of_unlike_sites_e": {"Ir1": -0.79, "Ir2": -0.86, "Ir3": -0.68}, "mean_basin_volumes_Å3": {"Sc": 9.0, "Ir": 18.5, "Sn": 15.5}}, "structure": {"cell": {"a": 5.548, "b": 11.105, "c": 4.094}, "sites": [["Sc", "4g", 0.2062, 0.1372, 0], ["Ir", "2b", 0, 0, 0.5], ["Ir", "4g", 0.2199, 0.3801, 0], ["Ir", "4h", 0.0376, 0.7564, 0.5], ["Sn", "2d", 0, 0.5, 0.5]], "relaxed_in": "r²SCAN", "starting_structure": "a guess, made by putting other elements into another crystal's structure, and relaxing or resizing it with learned potentials"}, "ground_state": {"method": "r²SCAN", "program": "our DFT code", "energy_above_hull_meV_per_atom": 0, "magnetic_order": "none"}, "run_times": {"this_property": ["Our DFT code, r²SCAN single point with Bader charges (16 atoms, 378 k-points): 20 s on 16 vCPUs (AMD EPYC)."]}}